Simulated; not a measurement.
{"material": "amorphous Al₆₅Si₃₅ oxynitride with 34% N", "family": "silicate, aluminate and oxynitride glasses", "design": {"Al": 65, "Mg": 0, "Sr": 0, "La": 0, "Y": 0, "Sc": 0, "Ta": 0, "Ti": 0, "nitrogen": 34}, "nominal_atomic_percent": {"Al": 26.73, "Si": 14.39, "O": 38.86, "N": 20.02}, "method": "One small cell of this glass, which a learned potential quenched from the melt. r²SCAN in the DFT code relaxed the atoms without spin, in a cell whose volume the potential had set, and HSE06 was run on the result. A gap lies between a cell's highest filled and lowest empty levels at Γ, so tail and defect states count. The formation energy is from the elements' crystals and O₂ and N₂ molecules, with no correction. The quench is many orders of magnitude faster than any real melt's, and the glass has no hydrogen or pores, so a deposited film may be denser or lighter. This composition may crystallise, unmix or lose nitrogen when it is really melted.", "check_against_measurements": "None of these values has been checked against measurements.", "atoms_in_the_cell": {"Al": 22, "N": 16, "O": 31, "Si": 11}, "shows_crystalline_order": false, "formation_energy_ev_per_atom": -2.334, "r2scan_gap_ev": 3.393, "hse06_gap_ev": 4.273, "relaxation": {"converged": true, "steps": 5, "energy_change_ev": -0.074, "largest_force_left_ev_per_angstrom": 0.018}, "structure_from_the_learned_potential": {"cubic_cell_side_angstrom": 9.766, "positions_angstrom": {"Al": [[9.704, 7.664, 1.68], [3.034, 8.328, 1.85], [1.165, 3.162, 1.919], [8.116, 5.807, 6.276], [4.193, 8.003, 4.975], [7.567, 7.932, 8.725], [3.838, 3.152, 3.932], [3.043, 0.402, 9.229], [9.734, 8.605, 5.362], [0.721, 8.73, 8.738], [6.338, 3.391, 6.206], [1.721, 5.063, 3.628], [0.453, 2.243, 9.087], [2.835, 0.759, 3.731], [7.11, 5.794, 1.371], [5.368, 7.983, 0.976], [4.48, 0.952, 6.414], [5.279, 0.865, 1.52], [5.499, 5.654, 8.461], [0.53, 0.585, 1.48], [2.126, 3.996, 6.637], [9.101, 6.035, 3.723]], "N": [[8.121, 7.005, 2.455], [0.913, 2.39, 6.94], [0.081, 4.126, 3.444], [2.921, 4.256, 2.445], [7.944, 8.959, 4.812], [5.289, 9.206, 5.843], [7.985, 2.684, 5.488], [9.467, 2.285, 1.036], [6.394, 6.817, 9.688], [7.562, 5.123, 4.505], [1.19, 0.599, 9.411], [4.116, 9.298, 0.671], [7.172, 9.555, 7.902], [6.664, 1.742, 0.364], [6.241, 9.066, 2.208], [5.658, 5.137, 2.379]], "O": [[3.493, 3.459, 7.598], [4.3, 6.558, 7.686], [5.172, 6.606, 4.593], [3.873, 6.802, 1.501], [1.767, 3.443, 9.736], [9.496, 6.812, 5.32], [5.82, 1.989, 7.251], [7.504, 2.758, 2.826], [8.412, 2.258, 8.144], [0.355, 9.299, 7.034], [2.735, 7.603, 5.877], [3.349, 8.821, 3.531], [9.054, 9.344, 2.376], [9.171, 7.863, 9.572], [2.947, 0.577, 7.341], [1.659, 1.503, 2.577], [3.865, 1.933, 9.649], [7.79, 4.346, 0.707], [0.942, 6.532, 2.903], [2.189, 7.862, 8.527], [9.173, 4.578, 6.96], [1.836, 5.547, 7.339], [5.285, 3.875, 4.791], [1.328, 0.214, 4.995], [6.501, 4.815, 7.239], [4.328, 4.626, 0.024], [4.314, 1.718, 2.814], [2.549, 4.216, 4.948], [7.446, 7.327, 6.979], [1.395, 8.629, 1.461], [3.504, 1.742, 5.123]], "Si": [[6.951, 1.375, 8.471], [5.895, 5.299, 4.045], [4.139, 5.168, 1.654], [3.348, 3.366, 9.187], [7.828, 2.78, 1.186], [7.639, 8.7, 3.062], [9.048, 2.991, 6.748], [6.897, 8.87, 6.245], [2.755, 6.87, 7.343], [8.316, 3.521, 4.022], [1.458, 0.767, 6.556]]}}, "structure_relaxed_by_dft": {"cubic_cell_side_angstrom": 9.766, "positions_angstrom": {"Al": [[9.705, 7.668, 1.692], [3.03, 8.312, 1.84], [1.166, 3.159, 1.918], [8.136, 5.814, 6.259], [4.19, 7.992, 4.966], [7.568, 7.928, 8.721], [3.829, 3.158, 3.938], [3.038, 0.401, 9.236], [9.737, 8.599, 5.367], [0.732, 8.731, 8.752], [6.33, 3.39, 6.203], [1.711, 5.068, 3.646], [0.454, 2.252, 9.093], [2.858, 0.756, 3.716], [7.117, 5.788, 1.354], [5.387, 7.999, 0.98], [4.478, 0.936, 6.405], [5.28, 0.865, 1.535], [5.509, 5.672, 8.453], [0.53, 0.586, 1.487], [2.087, 4.025, 6.662], [9.094, 6.016, 3.703]], "N": [[8.124, 6.989, 2.445], [0.908, 2.398, 6.956], [0.065, 4.133, 3.428], [2.913, 4.252, 2.462], [7.947, 8.951, 4.814], [5.28, 9.18, 5.857], [7.974, 2.666, 5.49], [9.463, 2.287, 1.042], [6.397, 6.822, 9.69], [7.561, 5.117, 4.512], [1.186, 0.607, 9.418], [4.119, 9.297, 0.672], [7.189, 9.564, 7.9], [6.675, 1.733, 0.365], [6.243, 9.079, 2.219], [5.672, 5.12, 2.368]], "O": [[3.466, 3.487, 7.604], [4.306, 6.567, 7.692], [5.154, 6.587, 4.586], [3.874, 6.793, 1.51], [1.761, 3.454, 9.753], [9.5, 6.797, 5.304], [5.81, 1.975, 7.242], [7.501, 2.766, 2.818], [8.406, 2.28, 8.145], [0.366, 9.302, 7.04], [2.744, 7.582, 5.873], [3.357, 8.817, 3.518], [9.057, 9.33, 2.366], [9.172, 7.861, 9.561], [2.947, 0.57, 7.337], [1.666, 1.502, 2.576], [3.865, 1.936, 9.648], [7.8, 4.346, 0.687], [0.946, 6.542, 2.92], [2.215, 7.9, 8.508], [9.196, 4.575, 6.934], [1.834, 5.58, 7.358], [5.283, 3.877, 4.782], [1.336, 0.222, 4.995], [6.508, 4.798, 7.253], [4.309, 4.623, 0.039], [4.307, 1.722, 2.826], [2.526, 4.217, 4.968], [7.438, 7.325, 6.974], [1.395, 8.617, 1.433], [3.503, 1.739, 5.121]], "Si": [[6.955, 1.384, 8.472], [5.902, 5.297, 4.035], [4.135, 5.16, 1.665], [3.336, 3.369, 9.193], [7.827, 2.787, 1.181], [7.64, 8.69, 3.065], [9.044, 2.985, 6.741], [6.897, 8.874, 6.238], [2.769, 6.883, 7.348], [8.307, 3.517, 4.023], [1.459, 0.769, 6.56]]}}, "run_times": ["a learned potential's quench at 7 K/ps in LAMMPS, 4 melts to a run, 4 runs (399 to 401 atoms): 4,888 to 5,577 s each on 4 vCPUs (AMD EPYC).", "a learned potential's quench of 6 small cells in LAMMPS (80 atoms): 223 s on 4 vCPUs (AMD EPYC).", "r²SCAN relaxation, 6 runs (78 to 80 atoms): 19 to 36 s each on 16 vCPUs (Intel Xeon).", "r²SCAN single point, 6 runs (78 to 80 atoms): 6 to 12 s each on 16 vCPUs (Intel Xeon).", "HSE06 single point, 6 runs (78 to 80 atoms): 18 to 28 s each on 16 vCPUs (Intel Xeon)."]}